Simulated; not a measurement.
{"series": "Diffusion of Mg in place of Si, with one Si vacancy, along grain boundaries of NiSi (MnP type)", "what_changes": "the boundary", "about": "These values are gathered from the members' own records, and the series may have further members that aren't given here. A pair of members is compared in the methods that have both. The methods disagree on it if two put it in opposite orders, each by more than any stated margin, and it's otherwise too close to tell if one is within that margin. Signs are counted likewise. A percentage is null where the mean size is within the margin. Agreement between methods doesn't show that they're right.", "quantities": [{"quantity": "migration barrier in the easiest direction, in eV", "methods_and_checks": ["r²SCAN forms and saddles in the DFT code, from a learned potential's search, with the other methods as single points on those structures, scaled to their own lattices. They're at 0 K, with one defect in a small periodic cell. Each migration barrier counts from the lowest state in its own cell, so a boundary that binds the mover can have a higher one than the crystal and still carry more. A migration barrier leaves out the cost of forming the defect. Antisites weren't sought beside a guest, while one of the host's own defects stands for any small group that was found with that atom less or more. Too few measurements could be compared to pass or fail our migration barriers in conducting compounds. The mean error of r²SCAN was 1.56 eV for 3 loosely measured activation energies of guests in films of TiN (205% of their size, with all of ours too high). Such measurements disagree widely, and a film may have open gaps between its grains."], "members": [{"member": "(011) twin boundary", "r²SCAN": 1.51, "PBEsol": 1.67, "RPBE": 1.42}, {"member": "(101) twin boundary", "r²SCAN": 1.43, "PBEsol": 1.51, "RPBE": 1.27}, {"member": "(110) twin boundary", "r²SCAN": 1.9, "PBEsol": 1.97, "RPBE": 1.74}], "agreement": {"margin": 0.05, "all methods": {"on_each_member's_sign": {"agree": 3, "disagree": 0}, "on_each_pair's_order": {"agree": 3, "disagree": 0}}, "PBEsol against r²SCAN": {"on_each_member's_sign": {"agree": 3, "disagree": 0}, "on_each_pair's_order": {"agree": 3, "disagree": 0}, "mean_difference": 0.103, "mean_absolute_difference_as_percent_of_the_mean_size": 6.4, "mean_absolute_difference_in_changes_between_members_as_percent_of_their_mean_size": 19.1}, "RPBE against r²SCAN": {"on_each_member's_sign": {"agree": 3, "disagree": 0}, "on_each_pair's_order": {"agree": 3, "disagree": 0}, "mean_difference": -0.137, "mean_absolute_difference_as_percent_of_the_mean_size": 8.5, "mean_absolute_difference_in_changes_between_members_as_percent_of_their_mean_size": 14.9}}}, {"quantity": "segregation energy of the lowest state, in eV (negative where it's bound)", "methods_and_checks": ["r²SCAN forms and saddles in the DFT code, from a learned potential's search, with the other methods as single points on those structures, scaled to their own lattices. They're at 0 K, with one defect in a small periodic cell. Each migration barrier counts from the lowest state in its own cell, so a boundary that binds the mover can have a higher one than the crystal and still carry more. A migration barrier leaves out the cost of forming the defect. Antisites weren't sought beside a guest, while one of the host's own defects stands for any small group that was found with that atom less or more. Too few measurements could be compared to pass or fail our migration barriers in conducting compounds. The mean error of r²SCAN was 1.56 eV for 3 loosely measured activation energies of guests in films of TiN (205% of their size, with all of ours too high). Such measurements disagree widely, and a film may have open gaps between its grains. "], "members": [{"member": "(011) twin boundary", "r²SCAN": -0.36, "PBEsol": -0.42, "RPBE": -0.35}, {"member": "(101) twin boundary", "r²SCAN": -0.16, "PBEsol": -0.1, "RPBE": -0.16}, {"member": "(110) twin boundary", "r²SCAN": -1.19, "PBEsol": -1.24, "RPBE": -1.11}], "agreement": {"margin": 0.05, "all methods": {"on_each_member's_sign": {"agree": 3, "disagree": 0}, "on_each_pair's_order": {"agree": 3, "disagree": 0}}, "PBEsol against r²SCAN": {"on_each_member's_sign": {"agree": 3, "disagree": 0}, "on_each_pair's_order": {"agree": 3, "disagree": 0}, "mean_difference": -0.0167, "mean_absolute_difference_as_percent_of_the_mean_size": 9.9, "mean_absolute_difference_in_changes_between_members_as_percent_of_their_mean_size": 11.7}, "RPBE against r²SCAN": {"on_each_member's_sign": {"agree": 3, "disagree": 0}, "on_each_pair's_order": {"agree": 3, "disagree": 0}, "mean_difference": 0.03, "mean_absolute_difference_as_percent_of_the_mean_size": 5.3, "mean_absolute_difference_in_changes_between_members_as_percent_of_their_mean_size": 7.8}}}, {"quantity": "migration barrier in the easiest direction less the perfect crystal's, in eV", "methods_and_checks": ["r²SCAN forms and saddles in the DFT code, from a learned potential's search, with the other methods as single points on those structures, scaled to their own lattices. They're at 0 K, with one defect in a small periodic cell. Each migration barrier counts from the lowest state in its own cell, so a boundary that binds the mover can have a higher one than the crystal and still carry more. A migration barrier leaves out the cost of forming the defect. Antisites weren't sought beside a guest, while one of the host's own defects stands for any small group that was found with that atom less or more. Too few measurements could be compared to pass or fail our migration barriers in conducting compounds. The mean error of r²SCAN was 1.56 eV for 3 loosely measured activation energies of guests in films of TiN (205% of their size, with all of ours too high). Such measurements disagree widely, and a film may have open gaps between its grains."], "members": [{"member": "(011) twin boundary", "r²SCAN": 0.17, "PBEsol": 0.26, "RPBE": 0.19}, {"member": "(101) twin boundary", "r²SCAN": 0.09, "PBEsol": 0.1, "RPBE": 0.03}, {"member": "(110) twin boundary", "r²SCAN": 0.56, "PBEsol": 0.57, "RPBE": 0.5}], "agreement": {"margin": 0.05, "all methods": {"on_each_member's_sign": {"agree": 2, "disagree": 0, "too_close_to_tell": 1}, "on_each_pair's_order": {"agree": 3, "disagree": 0}}, "PBEsol against r²SCAN": {"on_each_member's_sign": {"agree": 3, "disagree": 0}, "on_each_pair's_order": {"agree": 3, "disagree": 0}, "mean_difference": 0.0367, "mean_absolute_difference_as_percent_of_the_mean_size": 13.4, "mean_absolute_difference_in_changes_between_members_as_percent_of_their_mean_size": 17.0}, "RPBE against r²SCAN": {"on_each_member's_sign": {"agree": 2, "disagree": 0, "too_close_to_tell": 1}, "on_each_pair's_order": {"agree": 3, "disagree": 0}, "mean_difference": -0.0333, "mean_absolute_difference_as_percent_of_the_mean_size": 17.1, "mean_absolute_difference_in_changes_between_members_as_percent_of_their_mean_size": 17.0}}}, {"quantity": "activation energy of that mover's dilute flux in the easiest direction less the perfect crystal's, in eV (with the segregation energy counted)", "methods_and_checks": ["r²SCAN forms and saddles in the DFT code, from a learned potential's search, with the other methods as single points on those structures, scaled to their own lattices. They're at 0 K, with one defect in a small periodic cell. Each migration barrier counts from the lowest state in its own cell, so a boundary that binds the mover can have a higher one than the crystal and still carry more. A migration barrier leaves out the cost of forming the defect. Antisites weren't sought beside a guest, while one of the host's own defects stands for any small group that was found with that atom less or more. Too few measurements could be compared to pass or fail our migration barriers in conducting compounds. The mean error of r²SCAN was 1.56 eV for 3 loosely measured activation energies of guests in films of TiN (205% of their size, with all of ours too high). Such measurements disagree widely, and a film may have open gaps between its grains. "], "members": [{"member": "(011) twin boundary", "r²SCAN": -0.19, "PBEsol": -0.16, "RPBE": -0.16}, {"member": "(101) twin boundary", "r²SCAN": -0.07, "PBEsol": 0.0, "RPBE": -0.12}, {"member": "(110) twin boundary", "r²SCAN": -0.63, "PBEsol": -0.67, "RPBE": -0.6}], "agreement": {"margin": 0.05, "all methods": {"on_each_member's_sign": {"agree": 2, "disagree": 0, "too_close_to_tell": 1}, "on_each_pair's_order": {"agree": 2, "disagree": 0, "too_close_to_tell": 1}}, "PBEsol against r²SCAN": {"on_each_member's_sign": {"agree": 2, "disagree": 0, "too_close_to_tell": 1}, "on_each_pair's_order": {"agree": 3, "disagree": 0}, "mean_difference": 0.02, "mean_absolute_difference_as_percent_of_the_mean_size": 15.7, "mean_absolute_difference_in_changes_between_members_as_percent_of_their_mean_size": 19.6}, "RPBE against r²SCAN": {"on_each_member's_sign": {"agree": 3, "disagree": 0}, "on_each_pair's_order": {"agree": 2, "disagree": 0, "too_close_to_tell": 1}, "mean_difference": 0.00333, "mean_absolute_difference_as_percent_of_the_mean_size": 12.4, "mean_absolute_difference_in_changes_between_members_as_percent_of_their_mean_size": 14.3}}}]}